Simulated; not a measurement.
{"series": "Local modes of Mg_Hf–N_O in Hf₀.₅Zr₀.₅O₂ in hafnia's polar orthorhombic form, with Hf and Zr in alternate (001) planes, by charge", "what_changes": "the charge", "about": "These values are gathered from the members' own records, and the series may have further members that aren't given here. A pair of members is compared in the methods that have both. The methods disagree on it if two put it in opposite orders, each by more than any stated margin, and it's otherwise too close to tell if one is within that margin. Signs are counted likewise. A percentage is null where the mean size is within the margin. Agreement between methods doesn't show that they're right.", "quantities": [{"quantity": "the harmonic wavenumber of the highest local vibrational mode of the defect's light atoms and their neighbours, in cm⁻¹", "methods_and_checks": ["Plane-wave PAW DFT in VASP, by finite displacements, in cells of 64 to 224 sites. Each method relaxes the defect itself, on one fixed lattice. A mode counts as local only outside the host's phonon bands, so a defect with none may still vibrate faster than one whose mode lies in a gap between them. Another method's value is for the mode that is highest in r²SCAN, though it may not be that method's own highest. It's r²SCAN's value times their ratio, which may be from a smaller cell or fewer k-points. A small v is a vacancy. For modes of heavier atoms, r²SCAN passed a check against 45 measured lines in semiconductors, with none in an oxide. It found no mode for one. Its harmonic values of the rest were 2.0% off on average and 9% at worst, and its changes between defects in one host were 8% off, with the right sign in 269 of the 270 that were over 3%. HSE06 was about 2% off, and PBEsol and RPBE 3 to 4% too low."], "members": [{"member": "-1", "note": "In r²SCAN it lies 4% above the host's phonon bands, but so near them that the longest longitudinal optical waves, which the cell lacks, may reach it. The light atom with the largest share is N (61%), which is nearest to O at 1.52 Å and Hf at 2.11 Å.", "r²SCAN": 813.0, "HSE06": 897.0, "PBEsol": 836.0, "RPBE": 788.0}, {"member": "+2", "note": "In r²SCAN it lies 45% above the host's phonon bands. The light atom with the largest share is N (60%), which is nearest to O at 1.35 Å and O at 1.37 Å.", "r²SCAN": 1133.0, "HSE06": 1214.0, "PBEsol": 1120.0, "RPBE": 1093.0}, {"member": "+3", "note": "In r²SCAN it lies 66% above the host's phonon bands. The light atom with the largest share is N (55%), which is nearest to O at 1.26 Å and O at 1.27 Å.", "r²SCAN": 1302.0, "HSE06": 1426.0, "PBEsol": 1273.0, "RPBE": 1241.0}], "agreement": {"margin": 10.0, "all methods": {"on_each_member's_sign": {"agree": 3, "disagree": 0}, "on_each_pair's_order": {"agree": 3, "disagree": 0}}, "HSE06 against r²SCAN": {"on_each_member's_sign": {"agree": 3, "disagree": 0}, "on_each_pair's_order": {"agree": 3, "disagree": 0}, "mean_difference": 96.3, "mean_absolute_difference_as_percent_of_the_mean_size": 8.9, "mean_absolute_difference_in_changes_between_members_as_percent_of_their_mean_size": 8.8}, "PBEsol against r²SCAN": {"on_each_member's_sign": {"agree": 3, "disagree": 0}, "on_each_pair's_order": {"agree": 3, "disagree": 0}, "mean_difference": -6.33, "mean_absolute_difference_as_percent_of_the_mean_size": 2.0, "mean_absolute_difference_in_changes_between_members_as_percent_of_their_mean_size": 10.6}, "RPBE against r²SCAN": {"on_each_member's_sign": {"agree": 3, "disagree": 0}, "on_each_pair's_order": {"agree": 3, "disagree": 0}, "mean_difference": -42.0, "mean_absolute_difference_as_percent_of_the_mean_size": 3.9, "mean_absolute_difference_in_changes_between_members_as_percent_of_their_mean_size": 7.4}}}]}